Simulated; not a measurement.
{"film": "amorphous In–Ga oxide (In:Ga = 3:1)", "defect": "one added F", "series": "Added F atoms in amorphous In–Ga oxide (In:Ga = 3:1), from site to site", "method": "Plane-wave PAW DFT in our DFT code, at the one k-point (¼, ¼, ¼) and at the film's own fixed lattice. r²SCAN found the structures, with the middle of a smooth cutoff at 330 eV in the searches and then at 540 eV. HSE06, DD-PBE0 and HISS are single points at those structures, at 510 eV. DD-PBE0 has 1/ε∞ = 0.255 of exact exchange, by the film's calculated ε∞, and HISS is a double range-separated hybrid. An even number of electrons was relaxed without spin, and then tested for a lower magnetic state in r²SCAN, but not in the hybrids. \"HSE06, relaxed\" is no single point, but has each structure converged again in HSE06. At each charge DFT relaxed starting structures about the site. Where a first round of those gave a form of the wanted sort, with an even number of electrons, a learned potential proposed more. The lowest form of that sort was taken, which needn't be the lowest in the cell. Where hops were searched, it then settled, step by step, into any lower minimum that it reaches with its charge kept, either over less than 0.2 eV or, if that minimum is no hop away, by a way no higher than its lowest hop. The film wasn't annealed about it. Only the ion F⁻ was searched, between the film's atoms or in the place of an O that it pushes out. The first starts lay within about 3.5 Å of the chosen O, and were followed wherever they relaxed to. A hop moves the defect by over 1.5 Å, or changes which anions are bonded to each other. It keeps its charge all the way, and in r²SCAN has a barrier back of at least 0.15 eV. Ways on which the charge leaves for a band weren't aimed at, and don't count. A move of under 2.5 Å counts only if the ion both loses a metal and gains one. Changing places with an O was hardly searched. A hop may only cross the void that it's in, and leaving that can take several times as much, so the lowest doesn't show how mobile it is. A hop's barrier is r²SCAN's highest saddle over the start, with no zero-point energy or correction for images. Where it has several, those within 0.1 eV of that one were tested too, and some lower ones, as where its prefactor is large. Its rate adds the waiting time over any of them that lengthens the wait by a quarter or more in some method. An untested one may still be the slowest. A rate is along that one way, and counts no time in any minimum but the start. A hop's end may fall further. A single hop may be undone, so these aren't the activation energies of diffusion. Climbing-image nudged elastic bands (NEBs) ran towards the likeliest neighbouring minima. A saddle was sought at each hump, and any that converged was relaxed down both sides, until saddles, or NEBs with no hump, joined the two ends, or a few rounds had run. The lowest hops found are given, with each sort of end in turn. Rates are from harmonic transition-state theory with quantum modes and no thermal expansion, times Skodje and Truhlar's tunnelling factor for a parabolic barrier. A prefactor is one saddle's rate divided by exp(−barrier/kT), so it includes the zero-point energy, which the barrier leaves out. Every method's rate has r²SCAN's prefactor, in which any other mode within 15 cm⁻¹ of zero counts as 15. The modes are the whole cell's, at the lower cutoff. Structures and charges are r²SCAN's. A way that was still unjoined after a few rounds of NEBs was dropped, unless those put it under every joined hop, in which case more were run. In, Ga and Zn count as bonded to O, F or N within 2.65, 2.35 and 2.5 Å, and to Cl within 0.35 more. Two anions are bonded within 2.1 Å, or 2.3 with Cl. A metal's count of O leaves out an added O₂. Its bond to O is broken or made if it passes that length by 0.15 Å on both sides.", "film's_making": "The film is modelled by 8 cubic, periodic and stoichiometric cells of 180 atoms, with no surface and no hydrogen of their own. A learned potential cooled each from a melt, at 10 K/ps from 1,900 to 700 K, at no pressure. r²SCAN relaxed the cells to zero pressure, though a cube keeps a shear stress of about 1 GPa, and aged them: it put a vacancy (neutral, and +2) or a proton at each O, or a hydride beside each metal atom, relaxed, undid that and relaxed again, and kept any form that was over 0.04 eV lower with no O–O or metal–metal bond. A wider search can still find lower ones. A sputtered or ALD film isn't made so, and its structure may differ.", "known_errors": "At 14 sites of seven such defects in two compositions, r²SCAN's search was repeated with about twice the starts and paths. Two, of F and Cl in an O's place, found lower starts and hadn't ended. Of the others' 14 lowest barriers, eight stayed within 0.05 eV, and six fell, by 3 to 23%, so a lower hop is often missed. Converged again in cells four times as large, in r²SCAN at the lower cutoff, 13 barriers moved by 0.06 eV (root mean square; 4% of their mean), and one of them by about 20%. Another, which moves 26 atoms, didn't converge there. At the same structures, 94 r²SCAN barriers, none of them O₂'s, differed in VASP by 0.05 eV (root mean square; 4% of their mean), and the oxide ion's by 9%. Against the RPA at the same structures, 131 barriers of F, Cl, N₂ and the oxide ion differed by 8% in r²SCAN, 4% in HSE06, 5% in DD-PBE0 and 14% in HISS (root mean squares, over their mean of 1.3 eV). These defects' prefactors weren't tested, and nor was the harmonic approximation.", "lab_check": "We know of no measured barrier or rate that is surely this defect's, so these values are unchecked.", "cell": {"atoms": "In54 Ga18 O108", "side_Å": 13.36, "film's_density_g/cm³": 6.51}, "site": "cell 2, site 76, an O that was chosen at random, apart from its cell's others", "charges": [{"charge": "−1", "start": {"it_is": "a fluoride ion", "its_anions": [{"atom": "F", "its_metals_(and_how_many_O_each_has)": "In at 2.12 Å (4 O), In at 2.21 Å (5 O)", "Bader_charge_e": -0.79}]}, "search": "21 relaxations at neighbouring places, 28 NEBs and 37 saddles, some of which may be the same", "hops": [{"hop": "F moves to another place", "its_move_Å": 1.76, "its_metals": {"kept": "In", "lost": "In", "gained": "Ga"}, "saddles_on_the_way": 1, "film's_change": {"furthest_move": "F by 1.76 Å", "move_over_0.5_Å": "1 F"}, "saddle": {"its_unstable_mode_moves_most": "F", "its_anions": [{"atom": "F", "its_metals_(and_how_many_O_each_has)": "In at 2.07 Å (4 O)", "Bader_charge_e": -0.8}], "atoms_within_3.5_Å_of_the_moving_F_xyz": "F 0.00 0.00 0.00; In -1.63 0.61 -1.13; Ga 1.69 0.44 -1.81; O 0.01 1.50 -2.14; O 1.96 -0.58 1.63; O -2.66 -0.87 -0.02; O 2.21 1.72 -0.42; Ga 2.50 1.15 1.28; O 2.63 -1.10 -1.27; In -2.46 -0.25 1.93; O -0.26 -2.62 -1.79; Ga 2.75 -1.73 0.50; O -1.27 1.26 2.87; In 0.70 -0.03 3.33; O -1.98 -0.63 -2.73; Ga 0.12 3.18 -1.35; O -0.29 3.43 0.41; In -2.02 -2.76 -0.68", "imaginary_wavenumber_cm⁻¹": 129}, "end": {"it_is": "a fluoride ion", "its_anions": [{"atom": "F", "its_metals_(and_how_many_O_each_has)": "Ga at 1.93 Å (5 O), In at 2.17 Å (4 O)", "Bader_charge_e": -0.78}]}, "end_over_the_start_eV": {"r²SCAN": 0.26, "HSE06": 0.19, "DD-PBE0": 0.19, "HISS": 0.14, "HSE06, relaxed": 0.2}, "barrier_eV": {"r²SCAN": 0.47, "HSE06": 0.44, "DD-PBE0": 0.45, "HISS": 0.46, "HSE06, relaxed": 0.46}, "barrier's_range_across_methods": {"eV": 0.03, "percent_of_their_mean": 6}, "zero-point_change_eV": -0.01, "rates": {"100 °C": {"prefactor_THz": 6.1, "log10_of_the_rate_per_second": {"r²SCAN": 6.4, "HSE06": 6.8, "DD-PBE0": 6.7, "HISS": 6.6, "HSE06, relaxed": 6.5}, "range_in_decades": 0.4}, "250 °C": {"prefactor_THz": 6.1, "log10_of_the_rate_per_second": {"r²SCAN": 8.3, "HSE06": 8.5, "DD-PBE0": 8.5, "HISS": 8.4, "HSE06, relaxed": 8.3}, "range_in_decades": 0.3}, "400 °C": {"prefactor_THz": 6.2, "log10_of_the_rate_per_second": {"r²SCAN": 9.3, "HSE06": 9.5, "DD-PBE0": 9.4, "HISS": 9.3, "HSE06, relaxed": 9.3}, "range_in_decades": 0.2}}}, {"hop": "F moves to another place", "its_move_Å": 3.42, "its_metals": {"kept": "none", "lost": "In2", "gained": "Ga2"}, "saddles_on_the_way": 1, "film's_change": {"furthest_move": "F by 3.42 Å", "move_over_0.5_Å": "1 F and 7 O", "bonds_broken": "2 In–O", "bonds_made": "2 In–O"}, "saddle": {"its_unstable_mode_moves_most": "F", "its_anions": [{"atom": "F", "its_metals_(and_how_many_O_each_has)": "Ga at 2.04 Å (4 O), In at 2.33 Å (6 O)", "Bader_charge_e": -0.81}], "atoms_within_3.5_Å_of_the_moving_F_xyz": "F 0.00 0.00 0.00; Ga -0.64 -1.53 1.18; In 0.64 1.24 1.86; O -1.15 -0.01 2.10; O 2.26 0.84 0.37; O -1.25 -2.23 -0.34; In -2.47 1.05 0.61; O -2.40 0.61 -1.36; Ga 2.73 -0.37 -0.86; O 0.81 -2.18 2.15; In -2.05 -1.34 -2.09; O -1.27 2.55 1.53; O -0.22 -1.34 -3.12", "imaginary_wavenumber_cm⁻¹": 86}, "end": {"it_is": "a fluoride ion", "its_anions": [{"atom": "F", "its_metals_(and_how_many_O_each_has)": "Ga at 1.96 Å (4 O), Ga at 2.00 Å (4 O)", "Bader_charge_e": -0.8}]}, "end_over_the_start_eV": {"r²SCAN": 0.68, "HSE06": 0.72, "DD-PBE0": 0.73, "HISS": 0.9, "HSE06, relaxed": 0.7}, "barrier_eV": {"r²SCAN": 1.46, "HSE06": 1.46, "DD-PBE0": 1.47, "HISS": 1.58, "HSE06, relaxed": 1.44}, "barrier's_range_across_methods": {"eV": 0.14, "percent_of_their_mean": 9}, "zero-point_change_eV": -0.03, "rates": {"100 °C": {"prefactor_THz": 42.0, "log10_of_the_rate_per_second": {"r²SCAN": -6.0, "HSE06": -6.1, "DD-PBE0": -6.2, "HISS": -7.7, "HSE06, relaxed": -5.8}, "range_in_decades": 1.9}, "250 °C": {"prefactor_THz": 40.0, "log10_of_the_rate_per_second": {"r²SCAN": -0.4, "HSE06": -0.5, "DD-PBE0": -0.5, "HISS": -1.6, "HSE06, relaxed": -0.3}, "range_in_decades": 1.3}, "400 °C": {"prefactor_THz": 39.0, "log10_of_the_rate_per_second": {"r²SCAN": 2.7, "HSE06": 2.6, "DD-PBE0": 2.6, "HISS": 1.8, "HSE06, relaxed": 2.8}, "range_in_decades": 1.0}}}], "barriers_of_the_other_hops_that_were_found,_in_r²SCAN_at_the_lower_cutoff_eV": [1.6, 1.81, 2.3]}], "note_on_the_runs": "A run of rough relaxations has up to four, with the time of all and the steps of the longest.", "run_times": ["rough r²SCAN relaxations of a search, in our DFT code, 6 runs (181 atoms): 145 to 1,279 s each on 4 vCPUs (AMD EPYC, Intel Xeon).", "rough r²SCAN bands, with their saddles and descents, in our DFT code, 28 runs (181 atoms): 410 to 9,885 s each on 4 vCPUs (AMD EPYC, Intel Xeon).", "r²SCAN saddle search and single point, in our DFT code, 2 runs (181 atoms): 385 to 746 s each on 8 vCPUs (Intel Xeon).", "single points in HSE06, DD-PBE0, HISS, with the search for lower states, in our DFT code, 4 runs (181 atoms): 41 to 62 s each on one H100.", "HSE06 saddle search and single point, in our DFT code, 2 runs (181 atoms): 33 to 40 s each on one H100.", "r²SCAN relaxation and single point, in our DFT code, 2 runs (181 atoms): 320 to 649 s each on 8 vCPUs (Intel Xeon).", "HSE06 relaxation and single point, in our DFT code, 2 runs (181 atoms): 26 to 27 s each on one H100.", "the whole cell's rough r²SCAN force constants, by finite differences, in our DFT code, 3 runs (181 atoms): 243 to 270 s each on one H100."]}